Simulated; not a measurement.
{"material": "F-43m TiNiSn(100) on I-42d AgGaS₂(101)", "family": "junctions of semiconductors and insulators", "design": {"substrate": "AgGaS2", "film": "TiNiSn", "fit": 1}, "method": "One abrupt interface between two stoichiometric slabs in vacuum, at 0 K, with the film strained to the substrate. Indices are on the axes of each space group's standard setting. Each crystal was relaxed beforehand in r²SCAN+rVV10 in VASP. The learned potential PET-MAD ranked its faces and endings, and with D3 chose the arrangement, and but for magnetic metals and some other magnets set the film's thinning and inner displacements and each slab's far face, which DFT holds as they are. r²SCAN+rVV10 in our DFT code (PAW, 480 eV, dipole correction) relaxed up to 6 Å on each side of the interface, and the same atoms of each slab alone, for up to three pairs of endings. The values are those of the pair with the highest work of separation less the cost of its two cuts, which is the potential's less what the bare slabs gain in DFT. Band edges are those of the unstrained bulk crystals in HSE06, plus any spin–orbit shift from r²SCAN in VASP, lined up by the atoms' potentials in each slab's middle, and followed to the interface along any field there.", "check_against_measurements": {"summary": "The valence offsets were compared with published measurements on 103 pairs, whatever face was measured, and the conduction offsets on 40, many of them derived from measured gaps. They were 0.91 and 0.93 eV off (root mean square). Half of the valence offsets were within 0.38 eV, but 19 missed by over 1 eV, and the worst by 3.9 eV. Sorted afterwards, those with a face that is said to be made neutral by a partly filled plane, or with a warning of a field, did no better than predicting no change, and those with a gap of over 6 eV were about 1.2 eV off. The work and the dipole are unchecked. About a fifth of the library was added after this comparison: most of its magnets, ordered alloys and semimetals, every crystal of over 24 atoms, and those with Pr, Nd or a noble gas.", "properties": {"valence offset": {"bar": "missed, with a mean error in a change of 0.92 eV, against a bar of 0.35 and 1.76 for predicting no change", "least_change_taken_as_resolved": "0.95 eV"}, "conduction offset": {"bar": "missed, with a mean error in a change of 0.70 eV, against a bar of 0.35 and 1.42 for predicting no change", "least_change_taken_as_resolved": "0.95 eV"}}}, "known_limit": "Our DFT code often warns that a k-mesh, which is shifted off Γ, lacks the crystal's symmetry. For 107 bulk crystals with that warning, the HSE06 gaps were within 0.1 eV of VASP's. Its effect on the slabs is untested.", "warnings": ["Nothing tests how far the two crystals would react in time, or whether this interface could be grown. Other faces, endings or oxygen contents can give very different values."], "caution": "Some of these results are doubtful; see the notes after them.", "substrate": {"formula": "AgGaS2", "space_group": "I-42d", "lattice_lengths_A": [5.735, 5.735, 10.313], "face": "(101)", "cells_in_the_ending": 1, "outer_planes_before_relaxing": "Ag, S at 0.6 Å, Ag at 1.3 Å, S at 2.1 Å", "on_the_relaxed_bare_face": "each element's outermost atom lies at a depth of 0.0 Å for S, 0.4 Å for Ag and 2.0 Å for Ga", "hse06_gap_eV": 2.27, "r2scan_rvv10_gap_without_spin_orbit_coupling_eV": 1.56, "spin_orbit_coupling_included": true, "bare_ionisation_energy_eV": 6.22, "bare_electron_affinity_eV": 3.95}, "film": {"formula": "TiNiSn", "space_group": "F-43m", "lattice_lengths_A": [5.893, 5.893, 5.893], "face": "(100)", "cells_in_the_ending": 2, "outer_planes_before_relaxing": "Ni, Ti₂Sn₂ at 1.5 Å, Ni₂ at 2.9 Å", "on_the_relaxed_bare_face": "each element's outermost atom lies at a depth of 0.0 Å for Ni, 1.2 Å for Sn and 1.4 Å for Ti", "note": "The lattice lengths are the unstrained crystal's, and the bare levels the strained film's.", "hse06_gap_eV": 0.6, "r2scan_rvv10_gap_without_spin_orbit_coupling_eV": 0.54, "spin_orbit_coupling_included": true, "bare_ionisation_energy_eV": 4.57, "bare_electron_affinity_eV": 3.98}, "fit": "4 cells of TiNiSn(100) on 2 of AgGaS₂(101), with [010] along [010], in 67.7 Å² and 176 atoms; the film is strained by +0.1% and −2.7% in the plane and +0.9% along its normal", "values": {"valence_offset_eV": 0.84, "conduction_offset_eV": -0.84, "work_of_separation_J_per_m2": 1.67, "shortest_distance_across_A": 2.19, "interface_dipole_eV": -0.81, "alignment": "straddling (type I), with the lower conduction edge in TiNiSn and the higher valence edge in TiNiSn"}, "standard_errors": {}, "definitions": {"valence_offset_eV": "The film's valence edge less the substrate's.", "conduction_offset_eV": "The film's conduction edge less the substrate's.", "work_of_separation_J_per_m2": "The energy to part the interface into two relaxed slabs, with the film still strained.", "shortest_distance_across_A": "The shortest distance between an atom of the substrate and one of the film.", "interface_dipole_eV": "How far joining raises the film's levels against the substrate's, from where a common vacuum level puts them."}, "search": ["the learned potential PET-MAD, with D3's dispersion, relaxed 32 placings of 2 pairs of endings, and has a work of separation of 1.70 J/m² for this one", "AgGaS₂ ends, before relaxing and in one cell of its face, in Ag, S at 0.6 Å, Ag at 1.3 Å, S at 2.1 Å", "TiNiSn(100) is made neutral by a partly filled outer plane, and ends, before relaxing and in 2 cells of its face, in Ni, Ti₂Sn₂ at 1.5 Å, Ni₂ at 2.9 Å"], "other_endings": ["in the same DFT with AgGaS₂ ending in S, Ga at 0.4 Å, S at 1.1 Å, Ga at 1.7 Å, which ranks 0.06 J/m² behind: valence offset +0.90 eV, conduction offset −0.78 eV, dipole −1.11 eV and work of separation 1.62 J/m², with a bare ionisation energy of 6.58 eV for AgGaS₂ and Ni–S nearest across (its joined cell's furthest atom, of S, moved 0.97 Å; less sure, for next to no gap in the joined cell and states deep in a bare slab's gap)"], "bonding": "shortest distance across 2.19 Å (Ni–S, the film's atom first); contacts within 1.17 times their covalent radii and 0.7 Å of both atoms' shortest: Ni–S 3.0 per nm² at 2.19–2.25 Å, Ti–S 3.0 per nm² at 2.57–2.60 Å, Ni–Ag 5.9 per nm² at 2.66–2.80 Å, Sn–Ag 8.9 per nm² at 2.75–3.27 Å, Ti–Ag 7.4 per nm² at 2.79–3.00 Å", "structure": {"cell_A": [[5.735, 0.0, 0.0], [0.0, 11.8, 0.0], [0.0, 0.0, 61.44]], "symbols": "S Ga S Ga S Ag S Ag S Ga S Ga S Ag S Ag S Ga S Ga S Ag S Ag S Ga S Ga S Ag S Ag S Ga S Ga S Ag S Ag S Ga S Ga S Ag S Ag S Ga S Ga S Ag S Ag S Ga S Ga S Ag S Ag S Ga S Ga S Ag S Ag S Ga S Ga S Ag S Ag Ni Ti Sn Ti Sn Ni Ni Ti Sn Ti Sn Ni Ni Ti Sn Ti Sn Ni Ni Ti Sn Ti Sn Ni Ni Ti Sn Ti Sn Ni Ni Ti Sn Ti Sn Ni Ni Ti Sn Ti Sn Ni Ni Ti Sn Ti Sn Ni Ni Ti Sn Ti Sn Ni Ni Ti Sn Ti Sn Ni Ni Ti Sn Ti Sn Ni Ni Ti Sn Ti Sn Ni Ni Ti Sn Ti Sn Ni Ni Ti Sn Ti Sn Ni Ni Ti Sn Ti Sn Ni Ni Ti Sn Ti Sn Ni", "substrate_atoms": 80, "positions_from_the_learned_potential_A": [[4.38, 3.41, 6.7], [5.39, 5.06, 7.71], [1.59, 1.16, 7.49], [2.87, 2.86, 8.26], [1.55, 4.71, 8.82], [0.13, 0.82, 9.53], [4.06, 2.48, 10.2], [5.73, 4.29, 10.8], [1.43, 0.33, 11.65], [2.87, 2.05, 12.09], [1.65, 3.87, 12.71], [2.87, 5.69, 13.34], [4.3, 1.51, 13.78], [5.73, 3.44, 14.59], [4.08, 5.26, 15.22], [2.87, 1.19, 15.85], [1.43, 3.12, 16.66], [2.87, 4.83, 17.1], [4.52, 0.76, 17.73], [5.73, 2.58, 18.35], [4.3, 4.3, 18.79], [2.87, 0.33, 19.61], [1.22, 2.15, 20.23], [2.87, 3.97, 20.86], [4.3, 0.0, 21.67], [5.73, 1.72, 22.11], [4.52, 3.54, 22.74], [5.73, 5.37, 23.36], [1.43, 1.18, 23.8], [2.87, 3.11, 24.62], [1.22, 4.94, 25.24], [5.66, 0.92, 25.81], [4.28, 2.81, 26.76], [0.05, 4.49, 27.18], [1.56, 0.4, 27.69], [2.81, 2.18, 28.41], [1.53, 4.04, 28.9], [0.3, 11.56, 29.79], [3.86, 1.18, 30.18], [5.5, 4.58, 30.65], [1.52, 9.31, 6.7], [2.53, 10.96, 7.71], [4.46, 7.06, 7.49], [0.01, 8.76, 8.26], [4.42, 10.61, 8.82], [2.99, 6.72, 9.53], [1.19, 8.38, 10.2], [2.86, 10.19, 10.8], [4.3, 6.23, 11.65], [5.73, 7.95, 12.09], [4.52, 9.77, 12.71], [5.73, 11.59, 13.34], [1.43, 7.41, 13.78], [2.87, 9.34, 14.59], [1.22, 11.16, 15.22], [5.73, 7.09, 15.85], [4.3, 9.02, 16.66], [5.73, 10.73, 17.1], [1.65, 6.66, 17.73], [2.87, 8.48, 18.35], [1.43, 10.2, 18.79], [5.73, 6.23, 19.61], [4.08, 8.05, 20.23], [5.73, 9.87, 20.86], [1.43, 5.9, 21.67], [2.87, 7.62, 22.11], [1.65, 9.44, 22.74], [2.87, 11.27, 23.36], [4.3, 7.08, 23.8], [5.73, 9.01, 24.62], [4.08, 10.84, 25.24], [2.96, 6.68, 25.91], [1.49, 8.65, 26.58], [2.85, 10.4, 27.08], [4.56, 6.31, 27.84], [0.06, 8.19, 28.29], [4.33, 9.87, 28.73], [3.29, 6.16, 30.12], [1.42, 8.06, 30.12], [2.68, 10.33, 30.72], [2.69, 4.55, 54.74], [1.36, 5.93, 53.35], [1.12, 2.94, 53.62], [4.03, 3.17, 53.35], [4.26, 6.16, 53.63], [5.56, 4.55, 52.01], [2.7, 1.6, 52.01], [4.13, 6.03, 50.55], [4.13, 3.08, 50.49], [1.26, 3.07, 50.55], [1.26, 0.13, 50.49], [2.7, 4.55, 49.04], [5.56, 1.6, 49.04], [1.26, 6.03, 47.55], [1.26, 3.08, 47.55], [4.13, 3.08, 47.55], [4.13, 0.13, 47.55], [5.56, 4.55, 46.07], [2.7, 1.6, 46.07], [4.13, 6.03, 44.58], [4.13, 3.08, 44.58], [1.26, 3.08, 44.58], [1.26, 0.13, 44.58], [2.7, 4.55, 43.09], [5.56, 1.6, 43.09], [1.26, 6.03, 41.6], [1.26, 3.08, 41.6], [4.13, 3.08, 41.6], [4.13, 0.13, 41.6], [5.56, 4.55, 40.12], [2.7, 1.6, 40.12], [4.13, 6.03, 38.63], [4.13, 3.08, 38.63], [1.26, 3.08, 38.63], [1.26, 0.13, 38.63], [2.7, 4.55, 37.14], [5.56, 1.6, 37.14], [1.25, 6.04, 35.7], [1.3, 3.04, 35.7], [4.15, 3.08, 35.7], [4.15, 0.12, 35.62], [5.59, 4.55, 34.32], [2.71, 1.57, 34.12], [4.12, 0.25, 32.56], [4.06, 3.24, 32.76], [1.25, 3.11, 32.83], [1.24, 0.14, 32.56], [5.57, 1.87, 31.34], [2.69, 10.45, 54.74], [1.36, 0.03, 53.35], [1.12, 8.84, 53.62], [4.03, 9.07, 53.35], [4.26, 0.26, 53.63], [5.56, 10.45, 52.01], [2.7, 7.5, 52.01], [4.13, 0.13, 50.55], [4.13, 8.98, 50.49], [1.26, 8.97, 50.55], [1.26, 6.03, 50.49], [2.7, 10.45, 49.04], [5.56, 7.5, 49.04], [1.26, 0.13, 47.55], [1.26, 8.98, 47.55], [4.13, 8.98, 47.55], [4.13, 6.03, 47.55], [5.56, 10.45, 46.07], [2.7, 7.5, 46.07], [4.13, 0.13, 44.58], [4.13, 8.98, 44.58], [1.26, 8.98, 44.58], [1.26, 6.03, 44.58], [2.7, 10.45, 43.09], [5.56, 7.5, 43.09], [1.26, 0.13, 41.6], [1.26, 8.98, 41.6], [4.13, 8.98, 41.6], [4.13, 6.03, 41.6], [5.56, 10.45, 40.12], [2.7, 7.5, 40.12], [4.13, 0.13, 38.63], [4.13, 8.98, 38.63], [1.26, 8.98, 38.63], [1.26, 6.03, 38.63], [2.7, 10.45, 37.14], [5.56, 7.5, 37.14], [1.27, 0.11, 35.63], [1.22, 9.0, 35.64], [4.1, 8.99, 35.65], [4.11, 6.05, 35.71], [5.56, 10.47, 34.08], [2.66, 7.54, 34.19], [4.14, 6.03, 32.85], [4.1, 8.97, 32.65], [1.19, 8.89, 32.62], [1.34, 5.92, 32.73], [5.48, 7.29, 31.36]], "relaxed_positions_A": [[4.38, 3.41, 6.7], [5.39, 5.06, 7.71], [1.59, 1.16, 7.49], [2.87, 2.86, 8.26], [1.55, 4.71, 8.82], [0.13, 0.82, 9.53], [4.06, 2.48, 10.2], [5.73, 4.29, 10.8], [1.43, 0.33, 11.65], [2.87, 2.05, 12.09], [1.65, 3.87, 12.71], [2.87, 5.69, 13.34], [4.3, 1.51, 13.78], [5.73, 3.44, 14.59], [4.08, 5.26, 15.22], [2.87, 1.19, 15.85], [1.43, 3.12, 16.66], [2.87, 4.83, 17.1], [4.52, 0.76, 17.73], [5.73, 2.58, 18.35], [4.3, 4.3, 18.79], [2.87, 0.33, 19.61], [1.22, 2.15, 20.23], [2.87, 3.97, 20.86], [4.3, 0.0, 21.67], [5.73, 1.72, 22.11], [4.52, 3.54, 22.74], [5.73, 5.37, 23.36], [1.43, 1.18, 23.8], [2.87, 3.11, 24.62], [1.22, 4.94, 25.24], [5.66, 0.91, 25.82], [4.28, 2.81, 26.76], [0.07, 4.48, 27.18], [1.58, 0.4, 27.68], [2.83, 2.17, 28.42], [1.53, 4.01, 28.91], [0.35, 11.58, 29.81], [3.88, 1.12, 30.17], [5.49, 4.6, 30.65], [1.52, 9.31, 6.7], [2.53, 10.96, 7.71], [4.46, 7.06, 7.49], [0.01, 8.76, 8.26], [4.42, 10.61, 8.82], [2.99, 6.72, 9.53], [1.19, 8.38, 10.2], [2.86, 10.19, 10.8], [4.3, 6.23, 11.65], [5.73, 7.95, 12.09], [4.52, 9.77, 12.71], [5.73, 11.59, 13.34], [1.43, 7.41, 13.78], [2.87, 9.34, 14.59], [1.22, 11.16, 15.22], [5.73, 7.09, 15.85], [4.3, 9.02, 16.66], [5.73, 10.73, 17.1], [1.65, 6.66, 17.73], [2.87, 8.48, 18.35], [1.43, 10.2, 18.79], [5.73, 6.23, 19.61], [4.08, 8.05, 20.23], [5.73, 9.87, 20.86], [1.43, 5.9, 21.67], [2.87, 7.62, 22.11], [1.65, 9.44, 22.74], [2.87, 11.27, 23.36], [4.3, 7.08, 23.8], [5.73, 9.01, 24.62], [4.08, 10.84, 25.24], [2.97, 6.67, 25.93], [1.49, 8.64, 26.59], [2.85, 10.39, 27.09], [4.57, 6.3, 27.83], [0.05, 8.19, 28.3], [4.34, 9.89, 28.72], [3.29, 6.23, 30.14], [1.4, 8.12, 30.13], [2.7, 10.35, 30.77], [2.68, 4.56, 54.78], [1.34, 5.93, 53.39], [1.11, 2.95, 53.66], [4.01, 3.18, 53.39], [4.25, 6.17, 53.67], [5.55, 4.56, 52.05], [2.68, 1.61, 52.05], [4.11, 6.04, 50.59], [4.11, 3.08, 50.53], [1.25, 3.08, 50.59], [1.25, 0.13, 50.53], [2.68, 4.56, 49.08], [5.55, 1.61, 49.08], [1.25, 6.04, 47.59], [1.25, 3.08, 47.59], [4.11, 3.08, 47.59], [4.11, 0.13, 47.59], [5.55, 4.56, 46.11], [2.68, 1.61, 46.11], [4.11, 6.04, 44.62], [4.11, 3.08, 44.62], [1.25, 3.08, 44.62], [1.25, 0.13, 44.62], [2.68, 4.56, 43.13], [5.55, 1.61, 43.13], [1.25, 6.04, 41.64], [1.25, 3.08, 41.64], [4.11, 3.08, 41.64], [4.11, 0.13, 41.64], [5.55, 4.56, 40.16], [2.68, 1.61, 40.16], [4.11, 6.04, 38.67], [4.11, 3.08, 38.67], [1.25, 3.08, 38.67], [1.25, 0.13, 38.67], [2.68, 4.56, 37.18], [5.55, 1.61, 37.18], [1.24, 6.04, 35.72], [1.29, 3.05, 35.74], [4.14, 3.07, 35.73], [4.12, 0.12, 35.65], [5.58, 4.55, 34.34], [2.68, 1.57, 34.17], [4.1, 0.25, 32.57], [4.04, 3.22, 32.79], [1.23, 3.16, 32.84], [1.21, 0.17, 32.6], [5.56, 1.9, 31.33], [2.68, 10.46, 54.78], [1.34, 0.03, 53.39], [1.11, 8.85, 53.66], [4.01, 9.08, 53.39], [4.25, 0.27, 53.67], [5.55, 10.46, 52.05], [2.68, 7.51, 52.05], [4.11, 0.14, 50.59], [4.11, 8.98, 50.53], [1.25, 8.98, 50.59], [1.25, 6.03, 50.53], [2.68, 10.46, 49.08], [5.55, 7.51, 49.08], [1.25, 0.13, 47.59], [1.25, 8.99, 47.59], [4.11, 8.99, 47.59], [4.11, 6.04, 47.59], [5.55, 10.46, 46.11], [2.68, 7.51, 46.11], [4.11, 0.13, 44.62], [4.11, 8.99, 44.62], [1.25, 8.99, 44.62], [1.25, 6.04, 44.62], [2.68, 10.46, 43.13], [5.55, 7.51, 43.13], [1.25, 0.13, 41.64], [1.25, 8.99, 41.64], [4.11, 8.99, 41.64], [4.11, 6.04, 41.64], [5.55, 10.46, 40.16], [2.68, 7.51, 40.16], [4.11, 0.13, 38.67], [4.11, 8.99, 38.67], [1.25, 8.99, 38.67], [1.25, 6.04, 38.67], [2.68, 10.46, 37.18], [5.55, 7.51, 37.18], [1.25, 0.12, 35.65], [1.22, 9.01, 35.66], [4.1, 8.99, 35.68], [4.1, 6.06, 35.74], [5.55, 10.48, 34.12], [2.66, 7.54, 34.23], [4.15, 5.99, 32.85], [4.09, 8.96, 32.69], [1.18, 8.9, 32.6], [1.35, 5.95, 32.75], [5.47, 7.29, 31.4]], "largest_force_eV_per_A": 0.014}, "notes_on_the_results": {"warnings": ["The slab of TiNiSn carries a field, by which its levels are put 0.14 eV higher at the interface than in its middle. The values are less sure for that.", "Alone, the slab of TiNiSn has states deep in its gap, as a face that isn't fully reconstructed does. Its bare levels, the dipole and the work may therefore be far from a real surface's, and so may the line-up where the crystals hardly bond.", "The joined cell has next to no gap in r²SCAN, so the offsets depend on how the states there are filled.", "The crystals have begun to react or mix, and the values include that. These atoms have lost at least half of their shortest bonds to their own crystal, and are bonded to the other: 1 Ag of AgGaS₂ (from S to Ni)."]}, "run_times": ["structure search with the learned potential PET-MAD and D3 (176 atoms): 265 s on 16 vCPUs (Intel Xeon).", "r²SCAN+rVV10 potentials and edges of a bulk crystal in our DFT code, 2 runs (3 to 8 atoms): 6 to 7 s each on 16 vCPUs (AMD EPYC).", "HSE06 band edges of a bulk crystal in our DFT code, 2 runs (3 to 8 atoms): 9 to 11 s each on 16 vCPUs (AMD EPYC, Intel Xeon).", "r²SCAN+rVV10 relaxation of a slab in our DFT code, 5 runs (80 to 176 atoms): 55 to 1,428 s each on 16 vCPUs (AMD EPYC, Intel Xeon).", "r²SCAN+rVV10 single point of a slab in our DFT code, 5 runs (80 to 176 atoms): 40 to 484 s each on 16 vCPUs (AMD EPYC, Intel Xeon)."]}